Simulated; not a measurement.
{"property": "nucleation of a metal on a surface: a small cluster, flat against heaped", "metal": "Mn", "atoms": 6, "substrate": "bare MgO(100)", "series": ["Mn clusters on bare MgO(100), by the number of atoms", "Clusters of 6 atoms on bare MgO(100), by the metal", "Clusters of 6 Mn atoms, by the substrate"], "slab": "The slab was cut from the bulk crystal, with 3 planes, of which the lowest is held. Its back is bare and relaxed. Its cell has 96 atoms.", "method": "Plane-wave PAW DFT, with a dipole correction, a 2×2 k-mesh shifted off Γ and 0.03 eV of Gaussian smearing, from which the energies are extrapolated to none. r²SCAN+rVV10 (cutoff 570 eV) chose the structures. PBEsol (510 eV) and rev-vdW-DF2 (510 eV) relaxed those again wherever they give a value, with no wider search. All are on r²SCAN+rVV10's lattice. HSE06+D3(BJ) (510 eV) gives single points on r²SCAN+rVV10's structures. In the DFT code each final energy had a search for lower electronic states with collinear spins, which doesn't try every magnetic order. There is no spin–orbit, zero-point or thermal term, and no vibrations were calculated. The free atom is in each method's lowest state, which needn't be the real atom's.", "search": "The learned potentials PET-MAD-S v1.6.0 and PET-OMat-S v1.0.0 (with D3) and a third one relaxed 490 random, grown and altered starts, and any that split or came within 4.3 Å of its periodic image was dropped. r²SCAN+rVV10 at 450 eV on a 1×1 k-mesh shifted off Γ began to relax 20 of their low structures, and went on with 6, of which 2 had the full settings. A potential also chose some of the relaxations' steps, but every structure here ends on DFT's own forces (at most 0.06 eV/Å, or 0.08 in the other relaxed methods).", "definitions": "A cluster is heaped if an atom sits on top of others, or stands over 1.2 Å above one and clearly further from the slab, so an upright one counts. Any other is called flat, and can be tilted, puckered or even three-dimensional. Either may be a saddle. One under which a bond of the slab has parted counts apart, as reacted. Reactions, alloying and defects weren't searched for. But for their difference, the energies are of the lower of flat and heaped, and a positive binding is a gain.", "known_errors": "This method missed our own marks against measurements. In r²SCAN+rVV10, dimers' binding on metals had a median error of 47% (0.09 eV; always guessing the measured median gives 34%), too strong in 6 of 14, with the right sign in 10 of 11 changes over 0.1 eV. Lone atoms' binding, nearly all on metals, had a median error of 26% (0.53 eV; always guessing the measured median gives 15%), too strong in 21 of 26, with the right sign in 48 of 62 changes over 0.1 eV. Whether the flat cluster of six is the lower gave the observed wetting in 50 of 59 pairs, and wrongly said 'wets' in 9 and 'does not wet' in 0, while guessing that metals alone are wetted gets 50. No nitride, silica or passivated face was among these. A search of twice the effort from another seed, on 25 random pairs of this sort, ended over 0.1 eV lower for 8 of 129 structures and as much higher for 1 (by at most 1.2 eV, or 11% of that one's binding against free atoms). It found 6 forms that the first hadn't, and missed 3. With a denser mesh (and a metal one layer thicker) or a wider sheet, the binding per atom of 12 clusters of four against free atoms moved by at most 0.09 eV (2%). Heaped less flat moved by at most 0.11 eV (10% of its mean size), but for one case whose new search missed the lowest heap, by 2.0 eV.", "doubts": ["Some of these results are doubtful; see the notes after them."], "energies_eV": {"heaped less flat, for the whole cluster (positive if flat is lower)": {"r²SCAN+rVV10": -0.78, "rev-vdW-DF2": -1.35, "HSE06+D3(BJ)": 0.28}, "binding per atom, against lone adatoms": {"r²SCAN+rVV10": 0.91, "PBEsol": 1.33, "rev-vdW-DF2": 1.08, "HSE06+D3(BJ)": 0.63}, "binding of the last atom, against a lone adatom": {"r²SCAN+rVV10": 1.07, "PBEsol": 1.84, "rev-vdW-DF2": 1.44}, "binding per atom, against free atoms": {"r²SCAN+rVV10": 1.88, "PBEsol": 2.38, "rev-vdW-DF2": 1.94, "HSE06+D3(BJ)": 1.52}, "binding against two clusters, of 4 and 2 atoms": {"r²SCAN+rVV10": 1.87, "PBEsol": 2.96, "rev-vdW-DF2": 2.46, "HSE06+D3(BJ)": 1.37}, "binding against two clusters, of 3 and 3 atoms": {"r²SCAN+rVV10": 2.33, "PBEsol": 3.53, "rev-vdW-DF2": 2.92}}, "agreement_on_the_sign": {"heaped less flat, for the whole cluster (positive if flat is lower)": "the methods disagree", "binding per atom, against lone adatoms": "all 4 methods agree"}, "changes_of_form": ["In PBEsol the flat cluster became heaped."], "structures_in_r²SCAN+rVV10": {"surface_cell_ang": [[11.87, 0.0], [0.0, 11.87]], "flat": {"shape": "planar", "raised_atoms": 0, "distances_between_neighbours_ang": [2.65, 2.66, 2.66, 2.7, 2.7, 2.72, 2.72], "each_atom's_nearest_in_the_slab_ang": ["O 2.15", "O 2.15", "O 2.14", "O 2.14", "O 2.20", "O 2.20"], "heights_over_the_clean_slab's_highest_atom_but_H_ang": [2.1, 2.1, 2.2, 2.2, 2.21, 2.21], "largest_move_of_a_slab_atom_but_H_ang": 0.12, "bader_charge_e": -0.06, "atoms'_Hirshfeld_moments_muB": [4.5, -4.5, -4.6, 4.6, -4.9, 4.9], "moment_of_the_cell_muB": 0.0, "highest_filled_and_lowest_empty_level_on_the_mesh_from_the_vacuum_eV": [-3.96, -3.39], "binding_within_the_cluster_lifted_off_and_frozen_eV": 5.45, "binding_of_that_frozen_cluster_to_the_slab_eV": 5.07, "distance_to_its_periodic_image_ang": 6.5, "atoms_from_its_middle_ang": ["Mn -0.03 1.32 -0.07", "Mn 0.03 -1.33 -0.07", "Mn -2.74 1.39 0.03", "Mn 2.74 -1.39 0.03", "Mn 2.63 1.31 0.04", "Mn -2.63 -1.31 0.04"], "nearest_slab_atoms_ang": ["O -2.98 1.52 -2.09", "O 2.98 -1.52 -2.09", "O 0.02 -1.51 -2.21", "O -0.02 1.51 -2.21", "O 2.98 1.49 -2.12", "O -2.98 -1.49 -2.12", "Mg 1.48 0.00 -2.23", "Mg -1.48 0.00 -2.23", "Mg 1.48 3.06 -2.12", "Mg -1.48 -3.06 -2.12", "Mg -1.48 3.06 -2.18", "Mg 1.48 -3.06 -2.18", "Mg 4.51 0.01 -2.13", "Mg -4.51 -0.01 -2.13", "Mg -4.48 3.01 -2.20", "Mg 4.48 -3.01 -2.20", "Mg 4.47 3.01 -2.19", "Mg -4.47 -3.01 -2.19"]}, "heaped": {"shape": "three-dimensional", "raised_atoms": 2, "distances_between_neighbours_ang": [2.53, 2.54, 2.55, 2.58, 2.59, 2.64, 2.65, 2.72, 2.76, 2.86, 2.98], "each_atom's_nearest_in_the_slab_ang": ["O 2.03", "Mg 3.91", "Mg 3.24", "O 2.02", "O 2.05", "O 2.04"], "heights_over_the_clean_slab's_highest_atom_but_H_ang": [2.08, 3.85, 3.3, 2.03, 2.08, 2.06], "largest_move_of_a_slab_atom_but_H_ang": 0.15, "bader_charge_e": -0.14, "atoms'_Hirshfeld_moments_muB": [4.3, 4.4, 4.8, -4.2, -4.5, -4.2], "moment_of_the_cell_muB": 0.0, "highest_filled_and_lowest_empty_level_on_the_mesh_from_the_vacuum_eV": [-3.65, -2.97], "binding_within_the_cluster_lifted_off_and_frozen_eV": 7.31, "binding_of_that_frozen_cluster_to_the_slab_eV": 3.99, "distance_to_its_periodic_image_ang": 7.6, "atoms_from_its_middle_ang": ["Mn 1.97 -1.42 -0.49", "Mn 0.35 0.15 1.28", "Mn -2.57 -0.06 0.73", "Mn -0.89 1.43 -0.54", "Mn 1.82 1.22 -0.49", "Mn -0.68 -1.32 -0.50"], "nearest_slab_atoms_ang": ["O -0.94 1.53 -2.55", "O 2.10 -1.53 -2.51", "O -0.92 -1.53 -2.52", "O 2.09 1.49 -2.50", "Mg 0.56 0.00 -2.62", "Mg -2.50 -0.01 -2.51", "Mg 0.57 3.07 -2.53", "Mg 0.57 -3.09 -2.56", "Mg 3.65 -0.01 -2.55", "Mg -2.45 3.01 -2.60", "Mg 3.60 -3.03 -2.61", "Mg -2.44 -3.02 -2.58", "Mg 3.58 3.00 -2.60"]}}, "states_in_HSE06+D3(BJ)": {"flat": {"moment_of_the_cell_muB": 0.0, "highest_filled_and_lowest_empty_level_on_the_mesh_from_the_vacuum_eV": [-3.89, -3.08]}, "heaped": {"moment_of_the_cell_muB": 0.0, "highest_filled_and_lowest_empty_level_on_the_mesh_from_the_vacuum_eV": [-3.68, -2.67]}, "clean slab": {"band_edges_from_the_vacuum_on_a_2x2_mesh_through_Gamma_eV": [-6.11, -1.22]}, "D3's_part_of_heaped_less_flat_which_can_jump_with_coordination_eV": 0.66}, "lone_adatom": {"binding_against_the_free_atom_eV": {"r²SCAN+rVV10": 0.98, "PBEsol": 1.05, "rev-vdW-DF2": 0.86, "HSE06+D3(BJ)": 0.89}, "in_r²SCAN+rVV10": {"each_atom's_nearest_in_the_slab_ang": ["O 2.03"], "heights_over_the_clean_slab's_highest_atom_but_H_ang": [2.2], "largest_move_of_a_slab_atom_but_H_ang": 0.17, "bader_charge_e": 0.01, "atoms'_Hirshfeld_moments_muB": [4.9], "moment_of_the_cell_muB": 5.0, "highest_filled_and_lowest_empty_level_on_the_mesh_from_the_vacuum_eV": [-3.88, -2.17]}}, "free_atom's_unpaired_electrons": {"r²SCAN+rVV10": 5.0, "PBEsol": 5.0, "rev-vdW-DF2": 5.0, "HSE06+D3(BJ)": 5.0}, "clean_slab_in_r²SCAN+rVV10": {"band_edges_from_the_vacuum_on_a_2x2_mesh_through_Gamma_eV": [-5.46, -1.36]}, "other_runs": "Those of the lone adatom, the clean slab and the other references are in this pair's record of two atoms, and each smaller cluster's in its own.", "notes_on_the_results": {"doubts": ["The program questioned the state or energy of the flat cluster in HSE06+D3(BJ) (dispersion_reference_change) and the heaped cluster in HSE06+D3(BJ) (dispersion_reference_change)."]}, "run_times": ["relaxations with a learned potential, and not DFT, 5 runs (102 atoms): 2 to 28 s each on one shared H100.", "search for a cluster's structures on the learned potential PET-MAD-S v1.6.0 (102 atoms): 759 s on 8 vCPUs (AMD EPYC).", "search for a cluster's structures on the learned potential PET-OMat-S v1.0.0 (102 atoms): 816 s on 8 vCPUs (Intel Xeon).", "r²SCAN+rVV10 points of a first look at a cluster, in the DFT code, 9 runs (102 atoms): 241 to 769 s each on 8 vCPUs (AMD EPYC, AMD EPYC 9755, Intel Xeon).", "r²SCAN+rVV10 points of a first look at a cluster (first steps chosen on PET-MAD-S v1.6.0, corrected to them), in the DFT code, 7 runs (102 atoms): 272 to 536 s each on 8 vCPUs (AMD EPYC, AMD EPYC 9755).", "r²SCAN+rVV10 points of a first look at a cluster (first steps chosen on PET-OMat-S v1.0.0, corrected to them), in the DFT code, 4 runs (102 atoms): 314 to 565 s each on 8 vCPUs (AMD EPYC, AMD EPYC 9755, Intel Xeon).", "r²SCAN+rVV10 points that relax a cluster, in the DFT code, 3 runs (102 atoms): 215 to 1,032 s each on 8 vCPUs (AMD EPYC, Intel Xeon).", "r²SCAN+rVV10 points that relax a cluster (first steps chosen on PET-OMat-S v1.0.0, corrected to them), in the DFT code (102 atoms): 166 s on 8 vCPUs (AMD EPYC).", "r²SCAN+rVV10 points that relax a cluster (first steps chosen on PET-MAD-S v1.6.0, corrected to them), in the DFT code, 2 runs (102 atoms): 520 to 2,021 s each on 8 vCPUs (AMD EPYC, Intel Xeon).", "r²SCAN+rVV10 points that relax a cluster, with the search for lower states (first steps chosen on PET-MAD-S v1.6.0, corrected to them), in the DFT code (102 atoms): 2,865 s on 16 vCPUs (Intel Xeon).", "r²SCAN+rVV10 points that relax a cluster, with the search for lower states, in the DFT code (102 atoms): 921 s on 16 vCPUs (AMD EPYC).", "PBEsol points that relax a cluster, with the search for lower states (first steps chosen on PET-MAD-S v1.6.0, corrected to them), in the DFT code (102 atoms): 2,162 s on 16 vCPUs (AMD EPYC).", "rev-vdW-DF2 points that relax a cluster, with the search for lower states (first steps chosen on PET-MAD-S v1.6.0, corrected to them), in the DFT code (102 atoms): 1,554 s on 16 vCPUs (Intel Xeon).", "HSE06+D3(BJ) single point of a cluster on its slab, with the search for lower states, in the DFT code, 2 runs (102 atoms): 115 to 174 s each on one H100.", "r²SCAN+rVV10 single points of a cluster lifted off its slab, with the search for lower states, in the DFT code, 2 runs (6 atoms): 1,034 to 1,470 s each on 8 vCPUs (AMD EPYC 9755, Intel Xeon).", "PBEsol points that relax a cluster, with the search for lower states, in the DFT code (102 atoms): 1,226 s on 16 vCPUs (Intel Xeon).", "rev-vdW-DF2 points that relax a cluster, with the search for lower states, in the DFT code (102 atoms): 1,020 s on 16 vCPUs (Intel Xeon)."]}